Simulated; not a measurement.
{"series": "Diffusion of Cl in place of Co, with one Co vacancy, along grain boundaries of CoSi2 (fluorite)", "what_changes": "the boundary", "about": "These values are gathered from the members' own records, and the series may have further members that aren't given here. A pair of members is compared in the methods that have both. The methods disagree on it if two put it in opposite orders, each by more than any stated margin, and it's otherwise too close to tell if one is within that margin. Signs are counted likewise. A percentage is null where the mean size is within the margin. Agreement between methods doesn't show that they're right.", "quantities": [{"quantity": "migration barrier in the easiest direction, in eV", "methods_and_checks": ["r²SCAN forms and saddles in the DFT code, from a learned potential's search, with the other methods as single points on those structures, scaled to their own lattices. They're at 0 K, with one defect in a small periodic cell. Each migration barrier counts from the lowest state in its own cell, so a boundary that binds the mover can have a higher one than the crystal and still carry more. A migration barrier leaves out the cost of forming the defect. Antisites weren't sought beside a guest, while one of the host's own defects stands for any small group that was found with that atom less or more. Too few measurements could be compared to pass or fail our migration barriers in conducting compounds. The mean error of r²SCAN was 1.56 eV for 3 loosely measured activation energies of guests in films of TiN (205% of their size, with all of ours too high). Such measurements disagree widely, and a film may have open gaps between its grains. "], "members": [{"member": "Σ3 (112)[1-10] symmetric tilt boundary", "note": "At the boundary its lowest form is Si on Co and an empty site of Co, which in r²SCAN is 0.05 eV under the lowest listed one with no antisite. For Cl in place of Co, with one Co vacancy, at the boundary: its lowest form has an atom on another element's site, and might come apart. Such forms weren't sought systematically, so other cells may have one that was missed. For Cl in place of Co, with one Co vacancy, at the boundary: the final single point at its highest point along [1-10] is magnetic, which lowers it by 0.09 eV in r²SCAN, and it wasn't relaxed in that state.", "r²SCAN": 2.08, "PBEsol": 1.97, "RPBE": 1.83}, {"member": "Σ11 (113)[1-10] symmetric tilt boundary", "note": "For Cl in place of Co, with one Co vacancy, at the boundary: its route along [1-10] passes a form with an atom on another element's site, and such routes weren't sought systematically. At the boundary a lone Co vacancy's lowest route passes through antisites in r²SCAN. Those weren't sought systematically beside the guest, so the guest's barrier may be too high, and its values don't compare with that vacancy's.", "r²SCAN": 3.71, "PBEsol": 3.55, "RPBE": 3.29}, {"member": "Σ5 (310)[001] symmetric tilt boundary", "note": "At the boundary its lowest form is Si on Co and an empty site of Co, which in r²SCAN is 2.22 eV under the lowest listed one with no antisite. For Cl in place of Co, with one Co vacancy, at the boundary: its lowest form has an atom on another element's site, and might come apart. Such forms weren't sought systematically, so other cells may have one that was missed. In r²SCAN, at the relaxations' settings, it lies 0.30 eV under the lowest relaxed form with none, from which its barriers would be that much lower. The relaxed hops of its routes don't pass that form, so its barriers assume equilibrium between the forms, and leaving it may take more. For Cl in place of Co, with one Co vacancy, at the boundary: its route along [001] passes a form with an atom on another element's site, and such routes weren't sought systematically. At the boundary a lone Co vacancy's lowest form has antisites in r²SCAN. Those weren't sought systematically beside the guest, so the pair may be only metastable, and its values don't compare with that vacancy's.", "r²SCAN": 3.42, "PBEsol": 3.19, "RPBE": 3.02}], "agreement": {"margin": 0.05, "all methods": {"on_each_member's_sign": {"agree": 3, "disagree": 0}, "on_each_pair's_order": {"agree": 3, "disagree": 0}}, "PBEsol against r²SCAN": {"on_each_member's_sign": {"agree": 3, "disagree": 0}, "on_each_pair's_order": {"agree": 3, "disagree": 0}, "mean_difference": -0.167, "mean_absolute_difference_as_percent_of_the_mean_size": 5.4, "mean_absolute_difference_in_changes_between_members_as_percent_of_their_mean_size": 7.4}, "RPBE against r²SCAN": {"on_each_member's_sign": {"agree": 3, "disagree": 0}, "on_each_pair's_order": {"agree": 3, "disagree": 0}, "mean_difference": -0.357, "mean_absolute_difference_as_percent_of_the_mean_size": 11.6, "mean_absolute_difference_in_changes_between_members_as_percent_of_their_mean_size": 10.4}}}, {"quantity": "segregation energy of the lowest state, in eV (negative where it's bound)"}, {"quantity": "migration barrier in the easiest direction less the perfect crystal's, in eV", "methods_and_checks": ["r²SCAN forms and saddles in the DFT code, from a learned potential's search, with the other methods as single points on those structures, scaled to their own lattices. They're at 0 K, with one defect in a small periodic cell. Each migration barrier counts from the lowest state in its own cell, so a boundary that binds the mover can have a higher one than the crystal and still carry more. A migration barrier leaves out the cost of forming the defect. Antisites weren't sought beside a guest, while one of the host's own defects stands for any small group that was found with that atom less or more. Too few measurements could be compared to pass or fail our migration barriers in conducting compounds. The mean error of r²SCAN was 1.56 eV for 3 loosely measured activation energies of guests in films of TiN (205% of their size, with all of ours too high). Such measurements disagree widely, and a film may have open gaps between its grains. "], "members": [{"member": "Σ3 (112)[1-10] symmetric tilt boundary", "note": "At the boundary its lowest form is Si on Co and an empty site of Co, which in r²SCAN is 0.05 eV under the lowest listed one with no antisite. For Cl in place of Co, with one Co vacancy, at the boundary: its lowest form has an atom on another element's site, and might come apart. Such forms weren't sought systematically, so other cells may have one that was missed. For Cl in place of Co, with one Co vacancy, at the boundary: the final single point at its highest point along [1-10] is magnetic, which lowers it by 0.09 eV in r²SCAN, and it wasn't relaxed in that state. For Cl in place of Co, with one Co vacancy, in the perfect crystal: its route in any direction passes a form with an atom on another element's site, and such routes weren't sought systematically.", "r²SCAN": -0.64, "PBEsol": -0.66, "RPBE": -0.53}, {"member": "Σ11 (113)[1-10] symmetric tilt boundary", "note": "For Cl in place of Co, with one Co vacancy, at the boundary: its route along [1-10] passes a form with an atom on another element's site, and such routes weren't sought systematically. For Cl in place of Co, with one Co vacancy, in the perfect crystal: its route in any direction passes a form with an atom on another element's site, and such routes weren't sought systematically. At the boundary a lone Co vacancy's lowest route passes through antisites in r²SCAN. Those weren't sought systematically beside the guest, so the guest's barrier may be too high, and its values don't compare with that vacancy's.", "r²SCAN": 0.99, "PBEsol": 0.93, "RPBE": 0.93}, {"member": "Σ5 (310)[001] symmetric tilt boundary", "note": "At the boundary its lowest form is Si on Co and an empty site of Co, which in r²SCAN is 2.22 eV under the lowest listed one with no antisite. For Cl in place of Co, with one Co vacancy, at the boundary: its lowest form has an atom on another element's site, and might come apart. Such forms weren't sought systematically, so other cells may have one that was missed. In r²SCAN, at the relaxations' settings, it lies 0.30 eV under the lowest relaxed form with none, from which its barriers would be that much lower. The relaxed hops of its routes don't pass that form, so its barriers assume equilibrium between the forms, and leaving it may take more. For Cl in place of Co, with one Co vacancy, at the boundary: its route along [001] passes a form with an atom on another element's site, and such routes weren't sought systematically. For Cl in place of Co, with one Co vacancy, in the perfect crystal: its route in any direction passes a form with an atom on another element's site, and such routes weren't sought systematically. At the boundary a lone Co vacancy's lowest form has antisites in r²SCAN. Those weren't sought systematically beside the guest, so the pair may be only metastable, and its values don't compare with that vacancy's.", "r²SCAN": 0.7, "PBEsol": 0.56, "RPBE": 0.66}], "agreement": {"margin": 0.05, "all methods": {"on_each_member's_sign": {"agree": 3, "disagree": 0}, "on_each_pair's_order": {"agree": 3, "disagree": 0}}, "PBEsol against r²SCAN": {"on_each_member's_sign": {"agree": 3, "disagree": 0}, "on_each_pair's_order": {"agree": 3, "disagree": 0}, "mean_difference": -0.0733, "mean_absolute_difference_as_percent_of_the_mean_size": 9.4, "mean_absolute_difference_in_changes_between_members_as_percent_of_their_mean_size": 7.4}, "RPBE against r²SCAN": {"on_each_member's_sign": {"agree": 3, "disagree": 0}, "on_each_pair's_order": {"agree": 3, "disagree": 0}, "mean_difference": 0.00333, "mean_absolute_difference_as_percent_of_the_mean_size": 9.0, "mean_absolute_difference_in_changes_between_members_as_percent_of_their_mean_size": 10.4}}}, {"quantity": "activation energy of that mover's dilute flux in the easiest direction less the perfect crystal's, in eV (with the segregation energy counted)", "methods_and_checks": ["r²SCAN forms and saddles in the DFT code, from a learned potential's search, with the other methods as single points on those structures, scaled to their own lattices. They're at 0 K, with one defect in a small periodic cell. Each migration barrier counts from the lowest state in its own cell, so a boundary that binds the mover can have a higher one than the crystal and still carry more. A migration barrier leaves out the cost of forming the defect. Antisites weren't sought beside a guest, while one of the host's own defects stands for any small group that was found with that atom less or more. Too few measurements could be compared to pass or fail our migration barriers in conducting compounds. The mean error of r²SCAN was 1.56 eV for 3 loosely measured activation energies of guests in films of TiN (205% of their size, with all of ours too high). Such measurements disagree widely, and a film may have open gaps between its grains. The perfect crystal's energy, from which a segregation energy counts, is corrected to a cell of 324 sites, by r²SCAN's change there, in every method. "], "members": [{"member": "Σ3 (112)[1-10] symmetric tilt boundary", "note": "At the boundary its lowest form is Si on Co and an empty site of Co, which in r²SCAN is 0.05 eV under the lowest listed one with no antisite. For Cl in place of Co, with one Co vacancy, at the boundary: its lowest form has an atom on another element's site, and might come apart. Such forms weren't sought systematically, so other cells may have one that was missed. For Cl in place of Co, with one Co vacancy, at the boundary: the final single point at its highest point along [1-10] is magnetic, which lowers it by 0.09 eV in r²SCAN, and it wasn't relaxed in that state. For Cl in place of Co, with one Co vacancy, in the perfect crystal: its route in any direction passes a form with an atom on another element's site, and such routes weren't sought systematically.", "r²SCAN": -1.77, "PBEsol": -1.77, "RPBE": -1.55}, {"member": "Σ11 (113)[1-10] symmetric tilt boundary", "note": "For Cl in place of Co, with one Co vacancy, at the boundary: its route along [1-10] passes a form with an atom on another element's site, and such routes weren't sought systematically. For Cl in place of Co, with one Co vacancy, in the perfect crystal: its route in any direction passes a form with an atom on another element's site, and such routes weren't sought systematically. At the boundary a lone Co vacancy's lowest route passes through antisites in r²SCAN. Those weren't sought systematically beside the guest, so the guest's barrier may be too high, and its values don't compare with that vacancy's.", "r²SCAN": -1.43, "PBEsol": -1.34, "RPBE": -1.15}, {"member": "Σ5 (310)[001] symmetric tilt boundary", "note": "At the boundary its lowest form is Si on Co and an empty site of Co, which in r²SCAN is 2.22 eV under the lowest listed one with no antisite. For Cl in place of Co, with one Co vacancy, at the boundary: its lowest form has an atom on another element's site, and might come apart. Such forms weren't sought systematically, so other cells may have one that was missed. In r²SCAN, at the relaxations' settings, it lies 0.30 eV under the lowest relaxed form with none, from which its barriers would be that much lower. The relaxed hops of its routes don't pass that form, so its barriers assume equilibrium between the forms, and leaving it may take more. For Cl in place of Co, with one Co vacancy, at the boundary: its route along [001] passes a form with an atom on another element's site, and such routes weren't sought systematically. For Cl in place of Co, with one Co vacancy, in the perfect crystal: its route in any direction passes a form with an atom on another element's site, and such routes weren't sought systematically. At the boundary a lone Co vacancy's lowest form has antisites in r²SCAN. Those weren't sought systematically beside the guest, so the pair may be only metastable, and its values don't compare with that vacancy's.", "r²SCAN": -2.15, "PBEsol": -1.93, "RPBE": -1.69}], "agreement": {"margin": 0.05, "all methods": {"on_each_member's_sign": {"agree": 3, "disagree": 0}, "on_each_pair's_order": {"agree": 3, "disagree": 0}}, "PBEsol against r²SCAN": {"on_each_member's_sign": {"agree": 3, "disagree": 0}, "on_each_pair's_order": {"agree": 3, "disagree": 0}, "mean_difference": 0.103, "mean_absolute_difference_as_percent_of_the_mean_size": 5.8, "mean_absolute_difference_in_changes_between_members_as_percent_of_their_mean_size": 30.6}, "RPBE against r²SCAN": {"on_each_member's_sign": {"agree": 3, "disagree": 0}, "on_each_pair's_order": {"agree": 3, "disagree": 0}, "mean_difference": 0.32, "mean_absolute_difference_as_percent_of_the_mean_size": 17.9, "mean_absolute_difference_in_changes_between_members_as_percent_of_their_mean_size": 33.3}}}]}